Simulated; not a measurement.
{"formula": "Ba2Cu2AlF12", "space_group": "P-1", "property": "band gap", "method": {"name": "HSE06, without phonons or spin–orbit coupling", "program": "dft", "known_error": "In our tests on 44 magnetic insulators of 3d metals, HSE06 missed the measured gap, mostly an edge of absorption, by 0.7 eV on average, and was usually too wide."}, "notes": ["Whether the gap is direct is judged in the zone of the magnetic cell, which is twice as large as the crystal's primitive cell and folds its bands.", "HSE06 can hold up moments and open a false gap in a compound of more than divalent copper that is really a metal.", "The remaining notes are on the crystal's structure and ground state.", "r²SCAN can choose the wrong magnetic order, or give one to a crystal that really has none."], "caution": "The crystal's structure or ground state is in some doubt; see the notes after the results.", "values": {"band_gap_eV": 0.82, "gap_type": "indirect", "least_direct_gap_eV": 0.91}, "structure": {"cell": {"a": 5.196, "b": 6.824, "c": 7.37, "alpha": 64.43, "beta": 70.61, "gamma": 73.6}, "sites": [["Ba", "2i", 0.2027, 0.2957, 0.2628], ["Cu", "2i", 0.4482, 0.7264, 0.3274], ["Al", "1a", 0, 0, 0], ["F", "2i", 0.0454, 0.7296, 0.0056], ["F", "2i", 0.1007, 0.8937, 0.2454], ["F", "2i", 0.2544, 0.4689, 0.5372], ["F", "2i", 0.323, 0.8526, 0.528], ["F", "2i", 0.3597, 1.0179, 0.8553], ["F", "2i", 0.4569, 0.4111, 0.8596]], "relaxed_in": "r²SCAN", "starting_structure": "a guess, made by putting other elements into another crystal's structure, and relaxing or resizing it with learned potentials"}, "ground_state": {"method": "r²SCAN", "program": "dft", "energy_above_hull_meV_per_atom": 0, "band_gap_eV": 0.22, "magnetic_order": "antiferromagnetic", "kind_of_order_is_decided_in_this_method": false}, "notes_on_the_results": {"notes": ["The remaining notes are on the crystal's structure and ground state.", "The magnetic order is undecided, since the lowest states are too close to rank with confidence."]}, "run_times": {"this_property": ["HSE06 single point with band energies, 2 runs (34 atoms, 18 k-points, spin-polarised): 86 s (bands at 6 k-points) and 1.8 min (bands at 7 k-points) on 16 vCPUs (AMD EPYC).", "PBEsol+U single point, 2 runs (34 atoms, 6 k-points, spin-polarised): 12 to 14 s each on 4 vCPUs (AMD EPYC).", "PBEsol+U search for the lowest filling of the orbitals (34 atoms, 6 k-points, spin-polarised, light settings): 1.7 min on 4 vCPUs (AMD EPYC).", "HSE06 single point with band energies (34 atoms, 18 k-points, bands at 6 k-points, spin-polarised): 18 min on 16 vCPUs (AMD EPYC).", "Together these used 5.8 vCPU-hours."]}}